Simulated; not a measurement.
{"material": "P4/mmm TiAl(001) on F-43m GaSb(100)", "family": "metals on semiconductors and insulators", "design": {"substrate": "GaSb", "film": "TiAl", "fit": 1}, "method": "One abrupt interface between two stoichiometric slabs in vacuum, at 0 K, with the film strained to the substrate. Indices are on the axes of each space group's standard setting. Each crystal was relaxed beforehand in r²SCAN+rVV10 in VASP. The learned potential PET-MAD ranked its faces and endings, and with D3 chose the arrangement, and but for magnetic metals and some other magnets set the film's thinning and inner displacements and each slab's far face, which DFT holds as they are. r²SCAN+rVV10 in our DFT code (PAW, 480 eV, dipole correction) relaxed up to 6 Å on each side of the interface, and the same atoms of each slab alone, for up to three pairs of endings. The values are those of the pair with the highest work of separation less the cost of its two cuts, which is the potential's less what the bare slabs gain in DFT. Band edges are those of the unstrained bulk crystals in HSE06, plus any spin–orbit shift from r²SCAN in VASP, lined up by the atoms' potentials in each slab's middle, and followed to the interface along any field there.", "check_against_measurements": {"summary": "The barriers were compared with published measurements on 249 pairs, whatever face was measured and with a pair's two barriers related by its measured gap, and were 0.45 eV off for electrons and 0.53 for holes (root mean square), with the largest misses on wide gaps. Their differences between two substrates under one metal beat predicting none, though for electrons only narrowly without the gaps of over 5 eV, but those between two metals on one substrate didn't: they were 0.44 eV off against 0.38, though 70% of those measured at 0.2 eV or more had the right sign. The works were compared with those of 62 pairs, mostly from liquid drops on ceramics or glass and then raised by 28% (the median by which the solid metals' calculated surface energies exceed their liquids' measured surface tensions), and were 0.76 J/m² too high on average, most of all on nitrides, SiC and diamond, and their differences were worse than predicting none (1.04 against 0.54 J/m²). The dipole is unchecked. Where two metals' barriers were calculated to differ by 0.65 eV or more, the measured difference was typically a third of that, so a ranking of metals is the calculation's, and may not hold in real contacts. The 25 electron barriers that were calculated at 0.6 eV or less, with 1.5 eV or more for holes, were 0.5 eV too low on average. About a fifth of the library was added after this comparison: most of its magnets, ordered alloys and semimetals, every crystal of over 24 atoms, and those with Pr, Nd or a noble gas. Eleven electron barriers with those metals, seven of them Cr's, were then 0.77 eV off, or 0.43 without Cr on BN, which was 2.2 eV too low. Three more were stopped unfinished.", "properties": {"electron barrier": {"bar": "missed, with an error in a change of substrate of 0.63 eV, against a bar of 0.40 and 1.31 for predicting no change", "least_change_taken_as_resolved": "0.65 eV"}, "hole barrier": {"bar": "missed, with an error in a change of substrate of 0.80 eV, against a bar of 0.40 and 1.71 for predicting no change", "least_change_taken_as_resolved": "0.8 eV"}}, "failed": {"a barrier's change between two metals on one substrate": "an error of 0.44 eV, against a bar of 0.40 and 0.38 for predicting no change", "work of separation": "an error in a change of 1.04 J/m², against a bar of 0.45 and 0.54 for predicting no change"}}, "known_limit": "Against measurements of liquid metals on crystals with a gap, this method's works of separation did worse than predicting no change. They are those of ideal, clean faces, and can be many times the measured ones, above all on diamond, SiC and nitrides. Our DFT code often warns that a k-mesh, which is shifted off Γ, lacks the crystal's symmetry. For 107 bulk crystals with that warning, the HSE06 gaps were within 0.1 eV of VASP's. Its effect on the slabs is untested.", "warnings": ["Nothing tests how far the two crystals would react in time, or whether this interface could be grown. Other faces, endings or oxygen contents can give very different values."], "caution": "Some of these results are doubtful; see the notes after them.", "substrate": {"formula": "GaSb", "space_group": "F-43m", "lattice_lengths_A": [6.11, 6.11, 6.11], "face": "(100)", "cells_in_the_ending": 2, "outer_planes_before_relaxing": "Ga, Sb₂ at 1.5 Å", "on_the_relaxed_bare_face": "each element's outermost atom lies at a depth of 0.0 Å for Ga and 0.1 Å for Sb", "hse06_gap_eV": 0.61, "r2scan_rvv10_gap_without_spin_orbit_coupling_eV": 0.49, "spin_orbit_coupling_included": true, "bare_ionisation_energy_eV": 4.34, "bare_electron_affinity_eV": 3.73}, "film": {"formula": "TiAl", "space_group": "P4/mmm", "lattice_lengths_A": [2.806, 2.806, 4.061], "face": "(001)", "cells_in_the_ending": 1, "outer_planes_before_relaxing": "Ti, Al at 2.0 Å", "on_the_relaxed_bare_face": "each element's outermost atom lies at a depth of 0.0 Å for Ti and 2.0 Å for Al", "note": "The lattice lengths are the unstrained crystal's, and the bare levels the strained film's.", "bare_work_function_eV": 4.63}, "fit": "5 cells of TiAl(001) on 2 of GaSb(100), with [2-10] along [001], in 37.3 Å² and 62 atoms; the film is strained by −2.6% and −2.6% in the plane and +2.9% along its normal", "values": {"electron_barrier_eV": 0.31, "hole_barrier_eV": 0.31, "work_of_separation_J_per_m2": 3.15, "shortest_distance_across_A": 2.67, "interface_dipole_eV": 0.59}, "standard_errors": {}, "definitions": {"electron_barrier_eV": "The substrate's conduction edge less the Fermi level.", "hole_barrier_eV": "The Fermi level less the substrate's valence edge.", "work_of_separation_J_per_m2": "The energy to part the interface into two relaxed slabs, with the film still strained.", "shortest_distance_across_A": "The shortest distance between an atom of the substrate and one of the film.", "interface_dipole_eV": "How far joining raises the film's levels against the substrate's, from where a common vacuum level puts them."}, "search": ["the learned potential PET-MAD, with D3's dispersion, relaxed 32 placings of 4 pairs of endings, and has a work of separation of 3.04 J/m² for this one", "GaSb(100) is made neutral by a partly filled outer plane, and ends, before relaxing and in 2 cells of its face, in Ga, Sb₂ at 1.5 Å", "TiAl ends, before relaxing and in one cell of its face, in Ti, Al at 2.0 Å"], "other_endings": ["in the same DFT with GaSb ending in Sb, Ga₂ at 1.5 Å, which ranks 0.41 J/m² behind: electron barrier 0.66 eV, hole barrier −0.04 eV, dipole −0.37 eV and work of separation 2.97 J/m², with a bare ionisation energy of 4.95 eV for GaSb and Ti–Ga nearest across (its joined cell's furthest atom, of Sb, moved 1.36 Å; less sure, for a field in a slab, a negative barrier, states deep in a bare slab's gap and a rearranged joined cell)", "in the same DFT with TiAl ending in Al, Ti at 2.0 Å, which ranks 1.71 J/m² behind: electron barrier 0.33 eV, hole barrier 0.28 eV, dipole +0.25 eV and work of separation 1.47 J/m², with a bare work function of 4.31 eV for TiAl and Al–Ga nearest across (its joined cell's furthest atom, of Ga, moved 1.59 Å; less sure, for a rearranged joined cell and a rearranged bare slab)"], "bonding": "shortest distance across 2.67 Å (Ti–Sb, the film's atom first); contacts within 1.17 times their covalent radii and 0.7 Å of both atoms' shortest: Ti–Sb 21.4 per nm² at 2.67–3.13 Å, Ti–Ga 21.4 per nm² at 2.69–3.01 Å", "structure": {"cell_A": [[4.32, 4.32, 0.0], [-4.32, 4.32, 0.0], [0.0, 0.0, 48.0]], "symbols": "Ga Sb Sb Ga Ga Sb Sb Ga Ga Sb Sb Ga Ga Sb Sb Ga Ga Sb Sb Ga Ga Sb Sb Ga Ga Sb Sb Ga Ga Sb Sb Ga Al Ti Al Ti Al Ti Al Ti Al Ti Al Ti Al Ti Al Ti Al Ti Al Ti Al Ti Al Ti Al Ti Al Ti Al Ti", "substrate_atoms": 32, "positions_from_the_learned_potential_A": [[-4.31, 4.32, 7.18], [1.84, 4.32, 7.3], [-1.82, 4.32, 7.29], [2.16, 2.16, 8.9], [2.16, 6.48, 8.9], [0.0, 2.15, 10.47], [-0.0, 6.49, 10.47], [-0.0, 0.0, 11.99], [-0.0, 4.32, 11.99], [2.16, 4.32, 13.52], [-2.16, 4.32, 13.52], [2.16, 2.16, 15.05], [2.16, 6.48, 15.05], [-0.0, 2.16, 16.58], [-0.0, 6.48, 16.58], [0.0, 0.0, 18.1], [0.0, 4.32, 18.1], [2.16, 4.32, 19.63], [-2.16, 4.32, 19.63], [2.16, 2.16, 21.16], [-2.16, 2.16, 21.16], [0.0, 2.16, 22.69], [-0.0, 6.48, 22.69], [0.0, 0.0, 24.21], [0.0, 4.32, 24.21], [2.04, 3.81, 25.79], [-2.1, 4.6, 25.75], [-1.9, 4.98, 28.49], [-1.94, 2.03, 26.23], [-0.33, 1.41, 28.38], [0.87, 6.76, 28.4], [0.81, 3.94, 28.53], [0.49, 4.05, 40.82], [-0.37, 5.78, 38.83], [0.5, 4.05, 36.74], [-0.37, 5.78, 34.66], [0.5, 4.05, 32.6], [-0.38, 5.75, 30.56], [3.09, 3.19, 40.82], [2.23, 4.92, 38.83], [3.09, 3.19, 36.74], [2.23, 4.92, 34.66], [3.09, 3.19, 32.59], [2.22, 4.93, 30.54], [-0.37, 1.46, 40.82], [-1.23, 3.19, 38.83], [-0.37, 1.46, 36.74], [-1.23, 3.19, 34.67], [-0.37, 1.47, 32.59], [-1.24, 3.18, 30.5], [-2.1, 4.92, 40.82], [1.36, 2.32, 38.83], [-2.09, 4.92, 36.74], [1.36, 2.33, 34.66], [-2.1, 4.91, 32.59], [1.39, 2.34, 30.54], [1.36, 6.65, 40.82], [-3.82, 4.05, 38.83], [1.36, 6.64, 36.74], [-3.82, 4.05, 34.66], [1.36, 6.65, 32.6], [-3.83, 4.07, 30.55]], "relaxed_positions_A": [[-4.31, 4.32, 7.18], [1.84, 4.32, 7.3], [-1.82, 4.32, 7.29], [2.16, 2.16, 8.9], [2.16, 6.48, 8.9], [0.0, 2.15, 10.47], [-0.0, 6.49, 10.47], [0.0, 0.0, 11.99], [0.0, 4.32, 11.99], [2.16, 4.32, 13.52], [-2.16, 4.32, 13.52], [2.16, 2.16, 15.05], [2.16, 6.48, 15.05], [0.0, 2.16, 16.58], [0.0, 6.48, 16.58], [0.0, 0.0, 18.1], [0.0, 4.32, 18.1], [2.16, 4.32, 19.63], [-2.16, 4.32, 19.63], [2.16, 2.16, 21.16], [-2.16, 2.16, 21.16], [0.0, 2.16, 22.69], [0.0, 6.48, 22.69], [0.0, 0.0, 24.21], [0.0, 4.32, 24.21], [2.18, 3.85, 25.75], [-2.13, 4.6, 25.77], [-2.18, 4.97, 28.54], [-2.03, 2.06, 26.3], [-0.41, 1.82, 28.44], [0.75, 6.56, 28.46], [2.53, 3.44, 28.52], [0.21, 4.17, 40.88], [-0.65, 5.9, 38.88], [0.21, 4.17, 36.79], [-0.65, 5.9, 34.72], [0.21, 4.17, 32.64], [-0.69, 5.89, 30.61], [2.8, 3.31, 40.88], [1.94, 5.04, 38.88], [2.81, 3.31, 36.79], [1.94, 5.04, 34.72], [2.81, 3.32, 32.64], [1.94, 5.06, 30.59], [-0.65, 1.58, 40.88], [-1.51, 3.31, 38.88], [-0.65, 1.58, 36.79], [-1.51, 3.31, 34.72], [-0.65, 1.57, 32.64], [-1.55, 3.31, 30.58], [-2.38, 5.04, 40.88], [1.08, 2.45, 38.88], [-2.38, 5.04, 36.79], [1.08, 2.45, 34.72], [-2.4, 5.04, 32.65], [1.09, 2.47, 30.59], [1.08, 6.77, 40.88], [-4.11, 4.17, 38.88], [1.08, 6.76, 36.79], [-4.11, 4.17, 34.75], [1.07, 6.78, 32.64], [-4.12, 4.18, 30.5]], "largest_force_eV_per_A": 0.025}, "notes_on_the_results": {"warnings": ["GaSb's bare levels, and so the dipole, are those of its partly filled plane, and may be far from a real surface's. So may the line-up, where the crystals hardly bond.", "The joined cell has rearranged, moving an atom of Ga in GaSb by 3.2 Å, and another search could end elsewhere.", "Alone, the slab of GaSb has rearranged, moving an atom of Ga by 1.3 Å. Its bare levels are that slab's, and the work is measured against it."]}, "run_times": ["structure search with the learned potential PET-MAD and D3 (62 atoms): 114 s on 16 vCPUs (AMD EPYC).", "r²SCAN+rVV10 potentials and edges of a bulk crystal in our DFT code (2 atoms): 4 s on 16 vCPUs (AMD EPYC).", "HSE06 band edges of a bulk crystal in our DFT code (2 atoms): 8 s on 16 vCPUs (AMD EPYC).", "r²SCAN+rVV10 relaxation of a slab in our DFT code, 7 runs (30 to 62 atoms): 32 to 593 s each on 16 vCPUs (AMD EPYC, Intel Xeon).", "r²SCAN+rVV10 single point of a slab in our DFT code, 7 runs (30 to 62 atoms): 23 to 126 s each on 16 vCPUs (AMD EPYC, Intel Xeon)."]}